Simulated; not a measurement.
{"formula": "YMgO(BO3)", "space_group": "Pnma", "property": "dielectric response", "method": {"name": "r²SCAN perturbation theory, at 0 K", "program": "dft", "known_error": "In our tests against measurements, in r²SCAN, electronic permittivities of main-group and closed-shell compounds were typically 4% too high (65 crystals), and static ones from 20 to 40 were 16% off (20, mostly measured at room temperature)."}, "notes": ["The indices and the reflectance, at normal incidence, hold well below the gap and above the vibrations, and the polarisability is by Clausius and Mossotti's relation. A single permittivity is a mean over directions, and the single index and the reflectance follow from the mean electronic permittivity. The principal indices are listed lowest first, and the birefringence is their spread.", "Tensors have x along a and y in the plane of a and b, and a Born tensor is that of the atom at its site's listed position, with a row for each direction of the field. An element's sites are numbered in the structure's order.", "The listed frequencies are harmonic, at Γ and transverse, with each degenerate set given once. Stability away from Γ wasn't calculated.", "The remaining notes are on the crystal's structure and ground state.", "The gap in r²SCAN is typically 20 to 30% too narrow, by our tests."], "structure": {"cell": {"a": 9.782, "b": 3.459, "c": 9.491}, "sites": [["Mg", "4c", 0.0884, 0.25, 0.1953], ["Y", "4c", 0.1203, 0.25, 0.5925], ["B", "4c", 0.1764, 0.25, 0.8821], ["O", "4c", 0.0104, 0.25, 0.386], ["O", "4c", 0.0404, 0.25, 0.8436], ["O", "4c", 0.2169, 0.25, 0.0224], ["O", "4c", 0.2732, 0.25, 0.7745]], "relaxed_in": "r²SCAN", "starting_structure": "a guess, made by putting other elements into a known structure and scaling its cell"}, "values": {"static_permittivity": 20.6, "electronic_permittivity": 3.08, "ionic_permittivity": 17.5, "refractive_index": 1.76, "principal_refractive_indices": [1.746, 1.749, 1.771], "birefringence": 0.025, "reflectance_below_the_gap": 0.075, "electronic_polarisability_Å3_per_formula_unit": 7.85, "static_permittivity_tensor": [[9.32, 0, 0], [0, 43.8, 0], [0, 0, 8.69]], "electronic_permittivity_tensor": [[3.06, 0, 0], [0, 3.05, 0], [0, 0, 3.14]], "born_charges_e": [{"site": "Mg", "mean": 2.19, "tensor": [[2.31, 0, -0.09], [0, 2.15, 0], [-0.27, 0, 2.12]]}, {"site": "Y", "mean": 3.54, "tensor": [[3.26, 0, 0.43], [0, 3.93, 0], [0.24, 0, 3.43]]}, {"site": "B", "mean": 1.98, "tensor": [[2.5, 0, 0.55], [0, 0.5, 0], [0.21, 0, 2.94]]}, {"site": "O1", "mean": -2.2, "tensor": [[-1.99, 0, -0.26], [0, -2.63, 0], [-0.15, 0, -1.98]]}, {"site": "O2", "mean": -1.77, "tensor": [[-2.32, 0, -0.34], [0, -1.25, 0], [-0.2, 0, -1.75]]}, {"site": "O3", "mean": -1.92, "tensor": [[-1.76, 0, -0.58], [0, -1.49, 0], [-0.41, 0, -2.52]]}, {"site": "O4", "mean": -1.82, "tensor": [[-2.0, 0, 0.03], [0, -1.22, 0], [0.14, 0, -2.24]]}], "infrared_active_frequencies_cm-1": [57, 124, 139, 168, 199, 200, 214, 229, 233, 265, 301, 306, 342, 369, 414, 416, 474, 492, 505, 551, 576, 592, 618, 642, 651, 741, 917, 919, 1199, 1204, 1306, 1344], "permittivity_that_each_adds": [11.8, 0.11, 0.04, 0.12, 0.19, 0.63, 0.24, 0.0, 1.11, 0.05, 1.04, 0.27, 0.21, 0.07, 0.01, 0.16, 0.44, 0.23, 0.29, 0.05, 0.06, 0.0, 0.0, 0.0, 0.0, 0.05, 0.0, 0.0, 0.15, 0.11, 0.03, 0.03], "other_optical_frequencies_cm-1": [60, 76, 77, 88, 110, 111, 130, 139, 144, 157, 171, 183, 201, 208, 226, 228, 235, 237, 240, 252, 256, 261, 296, 298, 312, 344, 365, 409, 413, 433, 452, 477, 514, 515, 591, 593, 610, 616, 652, 672, 740, 741, 741, 915, 926, 1194, 1260, 1290, 1297], "highest_polar_longitudinal_frequency_cm-1": 1376}, "ground_state": {"method": "r²SCAN", "program": "dft", "energy_above_hull_meV_per_atom": 60, "magnetic_order": "none"}, "notes_on_the_results": {"notes": ["Of the 17.5 that the ions add to the mean permittivity, 11.8 comes from the vibration at 57 cm⁻¹ (kinetic energy 65% O and 31% Mg). The polar vibrations' mean frequency, weighted by what each adds and taken over inverse squares, is 69 cm⁻¹.", "The lowest optical vibration's kinetic energy is 65% O and 31% Mg, and the highest one's 72% B and 27% O.", "The structure's symmetry forbids piezoelectricity."]}, "run_times": {"this_property": ["r²SCAN DFPT Γ-point phonons, permittivity and Born charges with their ground state (28 atoms, 32 k-points, further k-points of its own for the field's response): 91 s on 16 vCPUs (Intel Xeon)."]}}